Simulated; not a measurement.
{"material": "I4/m Zr₅Te₄(110) on I4₁/amd ZrSiO₄(110)", "family": "metals on semiconductors and insulators", "design": {"substrate": "ZrSiO4", "film": "Zr5Te4", "fit": 1}, "method": "One abrupt interface between two stoichiometric slabs in vacuum, at 0 K, with the film strained to the substrate. Indices are on the axes of each space group's standard setting. Each crystal was relaxed beforehand in r²SCAN+rVV10 in VASP. The learned potential PET-MAD ranked its faces and endings, and with D3 chose the arrangement, and but for magnetic metals and some other magnets set the film's thinning and inner displacements and each slab's far face, which DFT holds as they are. r²SCAN+rVV10 in our DFT code (PAW, 480 eV, dipole correction) relaxed up to 6 Å on each side of the interface, and the same atoms of each slab alone, for up to three pairs of endings. The values are those of the pair with the highest work of separation less the cost of its two cuts, which is the potential's less what the bare slabs gain in DFT. Band edges are those of the unstrained bulk crystals in HSE06, plus any spin–orbit shift from r²SCAN in VASP, lined up by the atoms' potentials in each slab's middle, and followed to the interface along any field there.", "check_against_measurements": {"summary": "The barriers were compared with published measurements on 249 pairs, whatever face was measured and with a pair's two barriers related by its measured gap, and were 0.45 eV off for electrons and 0.53 for holes (root mean square), with the largest misses on wide gaps. Their differences between two substrates under one metal beat predicting none, though for electrons only narrowly without the gaps of over 5 eV, but those between two metals on one substrate didn't: they were 0.44 eV off against 0.38, though 70% of those measured at 0.2 eV or more had the right sign. The works were compared with those of 62 pairs, mostly from liquid drops on ceramics or glass and then raised by 28% (the median by which the solid metals' calculated surface energies exceed their liquids' measured surface tensions), and were 0.76 J/m² too high on average, most of all on nitrides, SiC and diamond, and their differences were worse than predicting none (1.04 against 0.54 J/m²). The dipole is unchecked. Where two metals' barriers were calculated to differ by 0.65 eV or more, the measured difference was typically a third of that, so a ranking of metals is the calculation's, and may not hold in real contacts. The 25 electron barriers that were calculated at 0.6 eV or less, with 1.5 eV or more for holes, were 0.5 eV too low on average. About a fifth of the library was added after this comparison: most of its magnets, ordered alloys and semimetals, every crystal of over 24 atoms, and those with Pr, Nd or a noble gas. Eleven electron barriers with those metals, seven of them Cr's, were then 0.77 eV off, or 0.43 without Cr on BN, which was 2.2 eV too low. Three more were stopped unfinished.", "properties": {"electron barrier": {"bar": "missed, with an error in a change of substrate of 0.63 eV, against a bar of 0.40 and 1.31 for predicting no change", "least_change_taken_as_resolved": "0.65 eV"}, "hole barrier": {"bar": "missed, with an error in a change of substrate of 0.80 eV, against a bar of 0.40 and 1.71 for predicting no change", "least_change_taken_as_resolved": "0.8 eV"}}, "failed": {"a barrier's change between two metals on one substrate": "an error of 0.44 eV, against a bar of 0.40 and 0.38 for predicting no change", "work of separation": "an error in a change of 1.04 J/m², against a bar of 0.45 and 0.54 for predicting no change"}}, "known_limit": "Against measurements of liquid metals on crystals with a gap, this method's works of separation did worse than predicting no change. They are those of ideal, clean faces, and can be many times the measured ones, above all on diamond, SiC and nitrides.", "warnings": ["Nothing tests how far the two crystals would react in time, or whether this interface could be grown. Other faces, endings or oxygen contents can give very different values."], "substrate": {"formula": "ZrSiO4", "space_group": "I4_1/amd", "lattice_lengths_A": [6.605, 6.605, 5.99], "face": "(110)", "cells_in_the_ending": 1, "outer_planes_before_relaxing": "O₂, ZrSi at 0.9 Å, O₂ at 1.7 Å, O₂ at 2.3 Å", "on_the_relaxed_bare_face": "each element's outermost atom lies at a depth of 0.0 Å for O, 0.8 Å for Si and 1.0 Å for Zr", "hse06_gap_eV": 6.49, "r2scan_rvv10_gap_without_spin_orbit_coupling_eV": 5.27, "spin_orbit_coupling_included": true, "bare_ionisation_energy_eV": 9.27, "bare_electron_affinity_eV": 2.78}, "film": {"formula": "Zr5Te4", "space_group": "I4/m", "lattice_lengths_A": [10.804, 10.804, 3.87], "face": "(110)", "cells_in_the_ending": 1, "outer_planes_before_relaxing": "ZrTe, Te at 0.8 Å, Zr at 2.1 Å, Zr at 2.5 Å", "on_the_relaxed_bare_face": "each element's outermost atom lies at a depth of 0.0 Å for Te and 0.3 Å for Zr", "note": "The lattice lengths are the unstrained crystal's, and the bare levels the strained film's.", "bare_work_function_eV": 3.5}, "fit": "4 cells of Zr₅Te₄(110) on 4 of ZrSiO₄(110), with [1-13] along [1-10], in 111.9 Å² and 264 atoms; the film is strained by −1.8% and −3.6% in the plane and +2.4% along its normal", "values": {"electron_barrier_eV": 1.24, "hole_barrier_eV": 5.25, "work_of_separation_J_per_m2": 0.71, "shortest_distance_across_A": 2.17, "interface_dipole_eV": -0.51}, "standard_errors": {}, "definitions": {"electron_barrier_eV": "The substrate's conduction edge less the Fermi level.", "hole_barrier_eV": "The Fermi level less the substrate's valence edge.", "work_of_separation_J_per_m2": "The energy to part the interface into two relaxed slabs, with the film still strained.", "shortest_distance_across_A": "The shortest distance between an atom of the substrate and one of the film.", "interface_dipole_eV": "How far joining raises the film's levels against the substrate's, from where a common vacuum level puts them."}, "search": ["the learned potential PET-MAD, with D3's dispersion, relaxed 32 placings, and has a work of separation of 0.89 J/m² for this one", "ZrSiO₄ ends, before relaxing and in one cell of its face, in O₂, ZrSi at 0.9 Å, O₂ at 1.7 Å, O₂ at 2.3 Å", "Zr₅Te₄ ends, before relaxing and in one cell of its face, in ZrTe, Te at 0.8 Å, Zr at 2.1 Å, Zr at 2.5 Å"], "other_endings": [], "bonding": "shortest distance across 2.17 Å (Zr–O, the film's atom first); contacts within 1.17 times their covalent radii and 0.7 Å of both atoms' shortest: Zr–O 3.6 per nm² at 2.17–2.25 Å, Te–Zr 0.9 per nm² at 3.56 Å", "structure": {"cell_A": [[-7.864, 5.042, 0.0], [-6.466, -10.084, 0.0], [0.0, 0.0, 48.0]], "symbols": "O O Zr Si O O O O Zr Si O O O O Zr Si O O O O Zr Si O O O O Zr Si O O O O Zr Si O O O O Zr Si O O O O Zr Si O O O O Zr Si O O O O Zr Si O O O O Zr Si O O O O Zr Si O O O O Zr Si O O O O Zr Si O O O O Zr Si O O O O Zr Si O O O O Zr Si O O O O Zr Si O O O O Zr Si O O O O Zr Si O O O O Zr Si O O O O Zr Si O O O O Zr Si O O O O Zr Si O O O O Zr Si O O O O Zr Si O O O O Zr Si O O O O Zr Si O O O O Zr Si O O O O Zr Si O O O O Zr Si O O O O Zr Si O O Te Zr Te Zr Zr Zr Te Zr Te Te Zr Te Zr Zr Zr Te Zr Te Te Zr Te Zr Zr Zr Te Zr Te Te Zr Te Zr Zr Zr Te Zr Te Te Zr Te Zr Zr Zr Te Zr Te Te Zr Te Zr Zr Zr Te Zr Te Te Zr Te Zr Zr Zr Te Zr Te Te Zr Te Zr Zr Zr Te Zr Te", "substrate_atoms": 192, "positions_from_the_learned_potential_A": [[-4.59, -3.95, 7.25], [-9.73, -1.1, 7.24], [-8.33, -0.0, 8.28], [-9.94, -2.52, 8.04], [-5.74, -2.81, 8.98], [-8.6, -2.23, 9.0], [-7.46, -4.62, 9.68], [-6.88, -0.41, 9.69], [-7.17, -2.52, 10.51], [-3.23, -5.04, 10.54], [-8.92, -3.68, 11.4], [-5.41, -1.36, 11.39], [-8.18, -1.37, 11.99], [-6.15, -3.68, 11.99], [-9.94, -2.52, 12.86], [-8.32, -0.0, 12.86], [-9.63, -0.44, 13.72], [-4.7, -4.6, 13.72], [-5.86, -2.08, 14.33], [-8.47, -2.96, 14.33], [-11.1, -0.0, 15.19], [-7.16, -2.52, 15.19], [-7.31, -1.15, 16.06], [-7.02, -3.89, 16.06], [-4.24, -3.89, 16.67], [-10.09, -1.15, 16.67], [-6.01, -5.04, 17.53], [-9.94, -2.52, 17.53], [-5.7, -2.96, 18.39], [-8.63, -2.08, 18.39], [-7.48, -4.6, 19.0], [-6.85, -0.44, 19.0], [-7.16, -2.52, 19.86], [-11.1, -0.0, 19.86], [-8.92, -3.69, 20.77], [-5.4, -1.35, 20.75], [-8.15, -1.36, 21.4], [-6.13, -3.67, 21.32], [-9.95, -2.52, 22.19], [-8.29, -0.0, 22.27], [-9.63, -0.45, 23.09], [-4.74, -4.61, 23.05], [-5.84, -2.12, 23.69], [-8.54, -2.86, 23.77], [-8.74, -5.08, 24.34], [-7.13, -2.63, 24.58], [-7.04, -1.33, 25.59], [-7.1, -4.12, 25.19], [-6.9, 1.09, 7.25], [-4.18, -1.1, 7.24], [-2.78, -0.0, 8.28], [-4.39, -2.52, 8.04], [-8.06, 2.24, 8.98], [-3.05, -2.23, 9.0], [-9.78, 0.42, 9.68], [-1.33, -0.41, 9.69], [-1.62, -2.52, 10.51], [-5.55, 0.0, 10.54], [-3.37, -3.68, 11.4], [-7.72, 3.68, 11.39], [-2.63, -1.37, 11.99], [-8.46, 1.36, 11.99], [-4.39, -2.52, 12.86], [-2.77, -0.0, 12.86], [-4.08, -0.44, 13.72], [-7.02, 0.44, 13.72], [-8.18, 2.96, 14.33], [-2.92, -2.96, 14.33], [-5.55, -0.0, 15.19], [-9.48, 2.52, 15.19], [-1.76, -1.15, 16.06], [-9.33, 1.15, 16.06], [-6.56, 1.15, 16.67], [-4.54, -1.15, 16.67], [-8.32, 0.0, 17.53], [-4.39, -2.52, 17.53], [-8.01, 2.08, 18.39], [-3.09, -2.08, 18.39], [-9.79, 0.44, 19.0], [-1.3, -0.44, 19.0], [-1.62, -2.52, 19.86], [-5.55, -0.0, 19.86], [-3.36, -3.69, 20.75], [-7.73, 3.7, 20.8], [-2.64, -1.36, 21.36], [-8.44, 1.39, 21.45], [-4.4, -2.51, 22.15], [-2.76, 0.0, 22.2], [-4.05, -0.42, 23.11], [-7.04, 0.44, 23.23], [-8.18, 2.93, 23.94], [-2.97, -2.93, 23.64], [-3.26, -5.02, 24.4], [-1.75, -2.53, 24.67], [-1.97, -1.06, 25.37], [-9.73, 1.12, 25.51], [-7.82, -8.99, 7.25], [-6.5, 3.94, 7.24], [-11.56, -5.04, 8.28], [-6.71, 2.52, 8.04], [-8.98, -7.85, 8.98], [-5.36, 2.82, 9.0], [-4.23, 0.42, 9.68], [-10.11, -5.46, 9.69], [-10.4, -7.56, 10.51], [-0.0, 0.0, 10.54], [-5.68, 1.36, 11.4], [-8.64, -6.41, 11.39], [-11.42, -6.41, 11.99], [-2.91, 1.36, 11.99], [-6.71, 2.52, 12.86], [-11.56, -5.04, 12.86], [-12.86, -5.48, 13.72], [-1.47, 0.44, 13.72], [-9.09, -7.12, 14.33], [-5.24, 2.08, 14.33], [-0.0, -0.0, 15.19], [-3.93, 2.52, 15.19], [-10.54, -6.2, 16.06], [-3.79, 1.15, 16.06], [-7.48, -8.93, 16.67], [-6.85, 3.89, 16.67], [-2.77, -0.0, 17.53], [-6.71, 2.52, 17.53], [-8.93, -8.0, 18.39], [-5.4, 2.96, 18.39], [-4.24, 0.44, 19.0], [-10.09, -5.48, 19.0], [-3.93, 2.52, 19.86], [-0.0, -0.0, 19.86], [-5.7, 1.34, 20.8], [-8.66, -6.41, 20.73], [-11.45, -6.43, 21.46], [-2.9, 1.35, 21.34], [-6.71, 2.53, 22.29], [-11.61, -5.04, 22.27], [-12.87, -5.45, 23.22], [-1.46, 0.44, 23.08], [-9.07, -7.2, 23.62], [-5.24, 2.12, 23.94], [-5.47, -0.04, 24.53], [-10.27, -7.57, 24.68], [-10.06, -6.18, 25.5], [-3.69, 1.11, 25.5], [-10.13, -3.95, 7.25], [-7.41, -6.15, 7.24], [-6.01, -5.04, 8.28], [-7.62, -7.56, 8.04], [-11.29, -2.81, 8.98], [-6.28, -7.27, 9.0], [-13.01, -4.62, 9.68], [-4.56, -5.46, 9.69], [-4.85, -7.56, 10.51], [-8.78, -5.04, 10.54], [-6.6, -8.72, 11.4], [-10.96, -1.36, 11.39], [-5.87, -6.41, 11.99], [-11.69, -3.68, 11.99], [-7.62, -7.56, 12.86], [-6.01, -5.04, 12.86], [-7.31, -5.48, 13.72], [-10.25, -4.6, 13.72], [-11.41, -2.08, 14.33], [-6.15, -8.0, 14.33], [-8.78, -5.04, 15.19], [-12.71, -2.52, 15.19], [-5.0, -6.2, 16.06], [-12.57, -3.89, 16.06], [-9.79, -3.89, 16.67], [-7.77, -6.2, 16.67], [-11.56, -5.04, 17.53], [-7.62, -7.56, 17.53], [-11.24, -2.96, 18.39], [-6.32, -7.12, 18.39], [-13.03, -4.6, 19.0], [-4.54, -5.48, 19.0], [-4.85, -7.56, 19.86], [-8.78, -5.04, 19.86], [-6.6, -8.73, 20.74], [-10.95, -1.35, 20.76], [-5.84, -6.42, 21.33], [-11.73, -3.69, 21.39], [-7.6, -7.58, 22.15], [-6.0, -5.04, 22.13], [-7.36, -5.48, 22.91], [-10.27, -4.6, 23.1], [-11.39, -2.17, 23.74], [-6.21, -7.86, 23.76], [-0.13, 0.04, 24.58], [-4.89, -7.46, 24.66], [-4.72, -6.04, 25.45], [-12.91, -3.75, 25.63], [-6.14, -7.64, 40.76], [-7.93, -2.7, 40.45], [-5.44, -4.03, 40.0], [-4.57, -6.4, 38.61], [-9.85, -2.95, 38.14], [-7.28, -4.53, 37.75], [-6.4, -6.92, 36.37], [-11.8, -3.15, 35.58], [-5.7, -3.32, 35.59], [-12.21, -1.95, 32.94], [-6.11, -2.11, 32.95], [-7.21, -4.66, 32.18], [-6.42, -7.07, 30.78], [-11.67, -3.59, 30.45], [-5.42, -3.86, 29.96], [-4.64, -6.32, 28.6], [-5.74, -8.86, 27.71], [-7.49, -3.9, 27.98], [-3.26, 1.19, 40.76], [-11.51, -3.96, 40.45], [-9.02, -5.29, 40.0], [-8.15, -7.66, 38.61], [-13.43, -4.21, 38.14], [-10.86, -5.79, 37.75], [-3.52, 1.9, 36.37], [-1.05, 0.63, 35.58], [-9.28, -4.58, 35.59], [-7.93, -8.25, 32.94], [-9.7, -3.37, 32.95], [-10.82, -5.94, 32.22], [-3.46, 1.77, 30.77], [-0.9, 0.18, 30.32], [-9.08, -5.2, 30.01], [-8.22, -7.6, 28.47], [-2.73, 0.01, 27.13], [-11.09, -5.16, 27.95], [-6.84, -0.07, 40.76], [-0.76, -0.18, 40.45], [-6.14, 3.53, 40.0], [-5.27, 1.16, 38.61], [-2.69, -0.42, 38.14], [-7.98, 3.03, 37.75], [-7.1, 0.64, 36.37], [-4.63, -0.63, 35.58], [-12.86, -5.84, 35.59], [-5.05, 0.57, 32.94], [-13.28, -4.63, 32.95], [-7.94, 2.91, 32.17], [-7.0, 0.55, 30.76], [-4.44, -1.04, 30.35], [-6.17, 3.6, 29.98], [-5.24, 1.22, 28.49], [-6.43, -1.23, 27.66], [-8.07, 3.58, 27.81], [-10.42, -1.34, 40.76], [-4.35, -1.44, 40.45], [-1.86, -2.77, 40.0], [-8.85, -0.1, 38.61], [-6.27, -1.68, 38.14], [-3.69, -3.27, 37.75], [-10.68, -0.62, 36.37], [-8.21, -1.89, 35.58], [-2.11, -2.05, 35.59], [-8.63, -0.69, 32.94], [-2.53, -0.85, 32.95], [-3.62, -3.37, 32.18], [-10.62, -0.74, 30.79], [-8.03, -2.29, 30.44], [-1.91, -2.63, 29.92], [-8.88, 0.02, 28.54], [-9.99, -2.58, 28.21], [-3.91, -2.61, 27.76]], "relaxed_positions_A": [[-4.59, -3.95, 7.25], [-9.73, -1.1, 7.24], [-8.33, -0.0, 8.28], [-9.94, -2.52, 8.04], [-5.74, -2.81, 8.98], [-8.6, -2.23, 9.0], [-7.46, -4.62, 9.68], [-6.88, -0.41, 9.69], [-7.17, -2.52, 10.51], [-3.23, -5.04, 10.54], [-8.92, -3.68, 11.4], [-5.41, -1.36, 11.39], [-8.18, -1.37, 11.99], [-6.15, -3.68, 11.99], [-9.94, -2.52, 12.86], [-8.32, 0.0, 12.86], [-9.63, -0.44, 13.72], [-4.7, -4.6, 13.72], [-5.86, -2.08, 14.33], [-8.47, -2.96, 14.33], [-11.1, 0.0, 15.19], [-7.16, -2.52, 15.19], [-7.31, -1.15, 16.06], [-7.02, -3.89, 16.06], [-4.24, -3.89, 16.67], [-10.09, -1.15, 16.67], [-6.01, -5.04, 17.53], [-9.94, -2.52, 17.53], [-5.7, -2.96, 18.39], [-8.63, -2.08, 18.39], [-7.48, -4.6, 19.0], [-6.85, -0.44, 19.0], [-7.16, -2.52, 19.86], [-11.1, 0.0, 19.86], [-8.92, -3.68, 20.73], [-5.39, -1.37, 20.71], [-8.14, -1.35, 21.37], [-6.15, -3.67, 21.29], [-9.95, -2.52, 22.2], [-8.31, 0.01, 22.24], [-9.66, -0.44, 23.03], [-4.71, -4.6, 23.0], [-5.85, -2.1, 23.63], [-8.55, -2.84, 23.75], [-8.73, -5.06, 24.36], [-7.12, -2.6, 24.54], [-7.04, -1.3, 25.54], [-7.05, -4.1, 25.11], [-6.9, 1.09, 7.25], [-4.18, -1.1, 7.24], [-2.78, -0.0, 8.28], [-4.39, -2.52, 8.04], [-8.06, 2.24, 8.98], [-3.05, -2.23, 9.0], [-9.78, 0.42, 9.68], [-1.33, -0.41, 9.69], [-1.62, -2.52, 10.51], [-5.55, 0.0, 10.54], [-3.37, -3.68, 11.4], [-7.72, 3.68, 11.39], [-2.63, -1.37, 11.99], [-8.46, 1.36, 11.99], [-4.39, -2.52, 12.86], [-2.77, 0.0, 12.86], [-4.08, -0.44, 13.72], [-7.02, 0.44, 13.72], [-8.18, 2.96, 14.33], [-2.92, -2.96, 14.33], [-5.55, 0.0, 15.19], [-9.48, 2.52, 15.19], [-1.76, -1.15, 16.06], [-9.33, 1.15, 16.06], [-6.56, 1.15, 16.67], [-4.54, -1.15, 16.67], [-8.32, 0.0, 17.53], [-4.39, -2.52, 17.53], [-8.01, 2.08, 18.39], [-3.09, -2.08, 18.39], [-9.79, 0.44, 19.0], [-1.3, -0.44, 19.0], [-1.62, -2.52, 19.86], [-5.55, 0.0, 19.86], [-3.37, -3.67, 20.72], [-7.72, 3.69, 20.77], [-2.63, -1.36, 21.33], [-8.45, 1.39, 21.4], [-4.4, -2.51, 22.16], [-2.76, 0.0, 22.18], [-4.06, -0.42, 23.06], [-7.05, 0.46, 23.19], [-8.18, 2.94, 23.88], [-2.98, -2.91, 23.63], [-3.26, -5.01, 24.41], [-1.73, -2.52, 24.64], [-1.96, -1.06, 25.33], [-9.67, 1.1, 25.43], [-7.82, -8.99, 7.25], [-6.5, 3.94, 7.24], [-11.56, -5.04, 8.28], [-6.71, 2.52, 8.04], [-8.98, -7.85, 8.98], [-5.36, 2.82, 9.0], [-4.23, 0.42, 9.68], [-10.11, -5.46, 9.69], [-10.4, -7.56, 10.51], [-0.0, 0.0, 10.54], [-5.68, 1.36, 11.4], [-8.64, -6.41, 11.39], [-11.42, -6.41, 11.99], [-2.91, 1.36, 11.99], [-6.71, 2.52, 12.86], [-11.56, -5.04, 12.86], [-12.86, -5.48, 13.72], [-1.47, 0.44, 13.72], [-9.09, -7.12, 14.33], [-5.24, 2.08, 14.33], [0.0, 0.0, 15.19], [-3.93, 2.52, 15.19], [-10.54, -6.2, 16.06], [-3.79, 1.15, 16.06], [-7.48, -8.93, 16.67], [-6.85, 3.89, 16.67], [-2.77, 0.0, 17.53], [-6.71, 2.52, 17.53], [-8.93, -8.0, 18.39], [-5.4, 2.96, 18.39], [-4.24, 0.44, 19.0], [-10.09, -5.48, 19.0], [-3.93, 2.52, 19.86], [0.0, 0.0, 19.86], [-5.7, 1.35, 20.77], [-8.64, -6.42, 20.7], [-11.43, -6.43, 21.41], [-2.91, 1.35, 21.3], [-6.71, 2.53, 22.3], [-11.59, -5.04, 22.25], [-12.85, -5.47, 23.18], [-1.45, 0.45, 23.04], [-9.06, -7.21, 23.6], [-5.24, 2.13, 23.88], [-5.45, -0.02, 24.55], [-10.28, -7.56, 24.64], [-10.11, -6.15, 25.43], [-3.71, 1.11, 25.45], [-10.13, -3.95, 7.25], [-7.41, -6.15, 7.24], [-6.01, -5.04, 8.28], [-7.62, -7.56, 8.04], [-11.29, -2.81, 8.98], [-6.28, -7.27, 9.0], [-13.01, -4.62, 9.68], [-4.56, -5.46, 9.69], [-4.85, -7.56, 10.51], [-8.78, -5.04, 10.54], [-6.6, -8.72, 11.4], [-10.96, -1.36, 11.39], [-5.87, -6.41, 11.99], [-11.69, -3.68, 11.99], [-7.62, -7.56, 12.86], [-6.01, -5.04, 12.86], [-7.31, -5.48, 13.72], [-10.25, -4.6, 13.72], [-11.41, -2.08, 14.33], [-6.15, -8.0, 14.33], [-8.78, -5.04, 15.19], [-12.71, -2.52, 15.19], [-5.0, -6.2, 16.06], [-12.57, -3.89, 16.06], [-9.79, -3.89, 16.67], [-7.77, -6.2, 16.67], [-11.56, -5.04, 17.53], [-7.62, -7.56, 17.53], [-11.24, -2.96, 18.39], [-6.32, -7.12, 18.39], [-13.03, -4.6, 19.0], [-4.54, -5.48, 19.0], [-4.85, -7.56, 19.86], [-8.78, -5.04, 19.86], [-6.61, -8.71, 20.71], [-10.95, -1.37, 20.72], [-5.83, -6.41, 21.3], [-11.73, -3.69, 21.35], [-7.6, -7.57, 22.16], [-6.0, -5.04, 22.13], [-7.37, -5.48, 22.89], [-10.23, -4.59, 23.04], [-11.38, -2.18, 23.72], [-6.2, -7.86, 23.72], [-0.14, 0.04, 24.58], [-4.88, -7.47, 24.62], [-4.75, -6.04, 25.39], [-12.88, -3.76, 25.57], [-6.16, -7.66, 40.75], [-7.94, -2.72, 40.44], [-5.46, -4.06, 39.99], [-4.58, -6.43, 38.6], [-9.87, -2.97, 38.12], [-7.29, -4.56, 37.73], [-6.41, -6.94, 36.36], [-11.81, -3.18, 35.57], [-5.71, -3.34, 35.58], [-12.23, -1.97, 32.93], [-6.13, -2.14, 32.93], [-7.21, -4.69, 32.2], [-6.4, -7.08, 30.75], [-11.69, -3.65, 30.43], [-5.45, -3.98, 29.97], [-4.62, -6.36, 28.56], [-5.7, -8.88, 27.65], [-7.51, -3.98, 27.94], [-3.28, 1.16, 40.75], [-11.53, -3.99, 40.44], [-9.04, -5.32, 39.99], [-8.17, -7.69, 38.6], [-13.45, -4.23, 38.12], [-10.87, -5.82, 37.73], [-3.53, 1.88, 36.36], [-1.06, 0.6, 35.57], [-9.29, -4.6, 35.58], [-7.95, -8.28, 32.93], [-9.71, -3.4, 32.93], [-10.82, -5.98, 32.23], [-3.46, 1.73, 30.74], [-0.89, 0.15, 30.32], [-9.05, -5.31, 30.02], [-8.2, -7.68, 28.44], [-2.81, -0.03, 27.14], [-11.09, -5.23, 27.96], [-6.86, -0.1, 40.75], [-0.78, -0.2, 40.44], [-6.16, 3.5, 39.99], [-5.28, 1.13, 38.6], [-2.7, -0.45, 38.12], [-7.99, 3.01, 37.73], [-7.11, 0.62, 36.36], [-4.65, -0.66, 35.57], [-12.88, -5.86, 35.58], [-5.07, 0.55, 32.93], [-13.29, -4.66, 32.93], [-7.96, 2.87, 32.19], [-7.04, 0.51, 30.74], [-4.45, -1.09, 30.31], [-6.17, 3.53, 30.01], [-5.26, 1.18, 28.46], [-6.44, -1.29, 27.63], [-8.11, 3.57, 27.81], [-10.44, -1.36, 40.75], [-4.36, -1.46, 40.44], [-1.87, -2.8, 39.99], [-8.86, -0.13, 38.6], [-6.28, -1.71, 38.12], [-3.71, -3.29, 37.73], [-10.7, -0.64, 36.36], [-8.23, -1.92, 35.57], [-2.13, -2.08, 35.58], [-8.65, -0.71, 32.93], [-2.55, -0.88, 32.93], [-3.64, -3.42, 32.17], [-10.63, -0.75, 30.77], [-8.02, -2.34, 30.41], [-1.9, -2.71, 29.93], [-8.87, -0.03, 28.5], [-10.0, -2.62, 28.14], [-3.91, -2.69, 27.75]], "largest_force_eV_per_A": 0.032}, "run_times": ["structure search with the learned potential PET-MAD and D3 (264 atoms): 720 s on 16 vCPUs (AMD EPYC).", "r²SCAN+rVV10 potentials and edges of a bulk crystal in our DFT code (12 atoms): 5 s on 16 vCPUs (AMD EPYC).", "HSE06 band edges of a bulk crystal in our DFT code (12 atoms): 9 s on 16 vCPUs (AMD EPYC).", "r²SCAN+rVV10 relaxation of a slab in our DFT code, 3 runs (72 to 264 atoms): 186 to 1,210 s each on 16 vCPUs (Intel Xeon).", "r²SCAN+rVV10 single point of a slab in our DFT code (264 atoms): 466 s on 60 vCPUs (Intel Xeon).", "r²SCAN+rVV10 single point of a slab in our DFT code, 2 runs (72 to 192 atoms): 106 to 283 s each on 16 vCPUs (Intel Xeon)."]}